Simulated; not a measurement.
{"property": "segregation of a dopant, solute or vacancy to a planar fault", "host": "SiC", "host_structure": "4H", "fault": "stacking fault (4,1) on (0 0 0 1)", "guest": "Si on a site of C, neutral", "series": ["Guests on sites of C at the stacking fault (4,1) on (0 0 0 1) in 4H-SiC"], "definition": "A segregation energy is that of the cell with the guest at a site, less that with it at the reference, 9.8 Å from the fault's middle. A negative one means that the fault binds the guest. The fault's numbers are Zhdanov's, counted towards the Si face. The record is for this charge alone, which needn't be the stable one. The perfect crystal has two unlike sites, and the reference is the lower, which is cubic. Far from the fault the hexagonal one lies 0.030 eV higher in r²SCAN, and that much of such a site's energy isn't the fault's doing.", "method": "r²SCAN in VASP 6.6.1, with plane waves and PAW, in a fixed periodic cell of 216 sites, in which the faults lie 23 Å apart and the guest 10.7 Å from its images. The learned potential PET-MAD, which knows no charge, relaxed 24 starts, with the guest or its neighbours pushed off each site. r²SCAN relaxed every atom, from each ideal site, shaken and without symmetry. It took the PAW files C and Si, and our own optimiser moved the atoms. Any Bader charges are critic2's, on VASP's grid, and any moments are within the PAW spheres. The plane waves had a cutoff of 500 eV, with Gaussian smearing of 0.01 eV, and energies are taken to zero width. The k-mesh was 2×2×1, shifted off Γ. Each final structure was run with and without spin, unless it had closed shells and a gap of over 0.4 eV, and the lower state kept. HSE06 and PBEsol repeated the main sites as single points on r²SCAN's structures, at 500 and 500 eV. The structures were scaled by 1.001 for PBEsol, which brings the pure host to that functional's own volume. HSE06 began from r²SCAN's spin, at the one k-point (¼, ¼, ¼) and with a coarser grid for the orbitals, and its energies add r²SCAN's change from those to its own mesh and grid. There is no spin–orbit coupling, and no vibration or temperature. Neighbours are listed out to 2.30 Å, or to 1.22 times the nearest one's distance if that is more. The clean fault's and the perfect crystal's values are from smaller cells, with their own meshes and cutoffs.", "known_errors": "No segregation energy has been checked against a measurement. Wider or longer cells moved ten guests' energies by 0.003 eV (3%) on average, and at most by 0.019. A search with about three times the starts, and harder shakes, changed one of 32 cases drawn at random by over 0.01 eV: an interstitial H, by 0.08. None of those guests had a lone pair. Any checks and tests that are quoted were made in another program, our DFT code, on like cells. On 33 cases in semiconductors, the two programs' segregation energies differed on average by 0.005 eV (2%) in r²SCAN and 0.004 (2%) in HSE06, and at most by 0.04 of 1.5 eV.", "segregation_energy_on_the_site_nearest_the_fault's_middle_eV": {"r2SCAN": 0.022, "HSE06": 0.018, "PBEsol": 0.026}, "agreement": "The methods agree on the sign. They span 0.008, or 36% of their mean size.", "lowest_site_near_the_fault": {"height_ang": 2.19, "segregation_energy_eV": {"r2SCAN": -0.005, "HSE06": -0.004, "PBEsol": -0.006}}, "sites": [{"height_ang": -0.32, "segregation_energy_eV": {"r2SCAN": 0.022, "HSE06": 0.018, "PBEsol": 0.026}, "r2SCAN": {"without_the_guest": {"stacking": "cubic", "neighbours_ang": "3 Si at 1.883, 1 Si at 1.888"}, "neighbours_ang": "3 Si at 2.143, 1 Si at 2.149", "move_off_the_site_ang": 0.01, "gap_on_a_mesh_that_misses_the_band_edges_eV": 2.19}}, {"height_ang": 2.19, "segregation_energy_eV": {"r2SCAN": -0.005, "HSE06": -0.004, "PBEsol": -0.006}, "r2SCAN": {"without_the_guest": {"stacking": "cubic", "neighbours_ang": "4 Si at 1.886"}, "neighbours_ang": "4 Si at 2.145", "move_off_the_site_ang": 0.02, "gap_on_a_mesh_that_misses_the_band_edges_eV": 2.22}}, {"height_ang": -2.83, "segregation_energy_eV": {"r2SCAN": 0.01}, "r2SCAN": {"without_the_guest": {"stacking": "cubic", "neighbours_ang": "3 Si at 1.883, 1 Si at 1.888"}, "neighbours_ang": "3 Si at 2.143, 1 Si at 2.150", "move_off_the_site_ang": 0.01, "gap_on_a_mesh_that_misses_the_band_edges_eV": 2.16}}, {"height_ang": 4.72, "segregation_energy_eV": {"r2SCAN": 0.007}, "r2SCAN": {"without_the_guest": {"stacking": "hexagonal", "neighbours_ang": "3 Si at 1.884, 1 Si at 1.893"}, "neighbours_ang": "3 Si at 2.145, 1 Si at 2.159", "move_off_the_site_ang": 0.01, "gap_on_a_mesh_that_misses_the_band_edges_eV": 2.19}}, {"height_ang": 9.75, "role": "the reference", "stands_at_eV": 0.0, "r2SCAN": {"without_the_guest": {"stacking": "cubic", "neighbours_ang": "4 Si at 1.885"}, "neighbours_ang": "4 Si at 2.145", "move_off_the_site_ang": 0.02, "gap_on_a_mesh_that_misses_the_band_edges_eV": 2.17}}, {"height_ang": -10.38, "segregation_energy_eV": {"r2SCAN": 0.03}, "r2SCAN": {"without_the_guest": {"stacking": "hexagonal", "neighbours_ang": "3 Si at 1.882, 1 Si at 1.893"}, "neighbours_ang": "3 Si at 2.141, 1 Si at 2.162", "move_off_the_site_ang": 0.0, "gap_on_a_mesh_that_misses_the_band_edges_eV": 2.16}}], "relaxation_volume_at_the_reference_from_the_cell's_pressure_r2SCAN_ang3": 15.8, "clean_fault_r2SCAN": {"energy_mJ_per_m2": 15.2, "expansion_along_the_normal_ang": -0.001, "volume_for_each_site_ang3": 10.31}, "perfect_crystal_r2SCAN": {"space_group": "P6_3mc (186)", "unstrained_cell_to_which_the_indices_refer": {"a_ang": 3.076, "b_ang": 3.076, "c_ang": 10.071, "alpha": 90.0, "beta": 90.0, "gamma": 120.0}, "bulk_modulus_at_fixed_shape_and_sites_GPa": 228, "unstrained_gap_on_its_own_denser_mesh_eV": 2.61}, "structures_r2SCAN": {"about": "The atoms are those nearest the guest, in Å from it, with z along the fault's normal.", "cell_ang": [[9.228, -5.328, 0.0], [0.0, 10.655, 0.0], [0.0, 0.0, 22.658]], "at_a_height_of_-0.32_ang": ["Si 0.000 0.000 0.000", "Si 1.746 1.008 0.723", "Si 0.000 -2.017 0.724", "Si -1.746 1.009 0.723", "Si 0.000 0.000 -2.149", "C 1.576 2.727 0.007", "C 3.149 0.002 0.007", "C -1.574 -2.728 0.007", "C 1.574 -2.728 0.007", "C -3.149 0.001 0.007", "C -1.575 2.727 0.007", "C -1.578 -0.911 -2.580", "C 1.578 -0.911 -2.580", "C 0.000 1.822 -2.580", "C 1.577 0.911 2.591", "C -1.577 0.911 2.591", "C 0.000 -1.821 2.592"], "at_the_reference": ["Si 0.000 0.000 0.000", "Si -1.744 1.007 0.739", "Si 0.000 -2.014 0.739", "Si 1.744 1.007 0.739", "Si 0.000 0.000 -2.146", "C -1.577 -0.910 -2.564", "C 0.000 1.821 -2.564", "C 1.578 -0.911 -2.564", "C 1.575 2.727 0.021", "C 3.149 0.001 0.021", "C -1.574 -2.727 0.021", "C 1.574 -2.727 0.021", "C -3.149 0.001 0.021", "C -1.575 2.727 0.021", "Si 0.000 0.000 3.157", "C -1.577 0.911 2.610", "C 0.000 -1.821 2.610", "C 1.578 0.911 2.610"]}, "run_times": ["r²SCAN relaxation of the perfect crystal, in VASP (8 atoms): 614 s on 16 vCPUs (AMD EPYC).", "r²SCAN relaxation of a fault, with single points of it and of the perfect crystal, in VASP (18 atoms): 239 s on 32 vCPUs (AMD EPYC).", "a search of a guest's sites and forms on the learned potential PET-MAD (216 atoms): 136 s on 16 vCPUs (AMD EPYC).", "r²SCAN runs of the wide cell without a guest, in VASP, 2 runs (216 atoms): 447 to 3,154 s each on 32 vCPUs (AMD EPYC).", "r²SCAN relaxation and single point of a guest at one site, in VASP, 6 runs (216 atoms): 1,598 to 48,840 s each on 32 vCPUs (AMD EPYC, Intel Xeon).", "HSE06 single points on r²SCAN's structures, in VASP, 3 runs (216 atoms): 977 to 1,277 s each on 32 vCPUs (AMD EPYC).", "PBEsol search for the perfect crystal's volume, in VASP (8 atoms): 41 s on 16 vCPUs (AMD EPYC).", "PBEsol single points on r²SCAN's structures, in VASP, 3 runs (216 atoms): 202 to 297 s each on 32 vCPUs (AMD EPYC)."]}